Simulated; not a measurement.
{"formula": "Mg2Rh4GaSi", "space_group": "P4/mmm", "property": "Bader charges", "method": {"name": "r²SCAN, with Bader's analysis of the density", "program": "our DFT code", "known_error": "In our tests on over 100 crystals, our DFT code's and VASP's mean charges of an element differed by 0.01 e in the median, and by about 0.3 e at most, in perchlorates, where our DFT code's match a calculation with all the electrons."}, "notes": ["A Bader charge is not an oxidation state: in a salt it's usually smaller, and in an alloy it also counts how the atoms share the space.", "Our own script averages the atoms' charges, and gives any maximum of the density on a bond between two like atoms of a non-metal or metalloid to those atoms.", "Electrons between the atoms, as in an electride, count as an atom's unless the density has a maximum there."], "structure": {"cell": {"a": 4.236, "c": 6.018}, "sites": [["Mg", "1a", 0, 0, 0], ["Mg", "1d", 0.5, 0.5, 0.5], ["Rh", "4i", 0, 0.5, 0.2421], ["Ga", "1b", 0, 0, 0.5], ["Si", "1c", 0.5, 0.5, 0]], "relaxed_in": "r²SCAN", "starting_structure": "a guess, made by putting other elements into another crystal's structure, and relaxing or resizing it with learned potentials"}, "values": {"mean_charges_e": {"Mg": 1.61, "Rh": -1.04, "Ga": 0.44, "Si": 0.5}, "mean_basin_volumes_Å3": {"Mg": 4.7, "Rh": 18.6, "Ga": 12.2, "Si": 11.9}}, "ground_state": {"method": "r²SCAN", "program": "our DFT code", "energy_above_hull_meV_per_atom": 0, "magnetic_order": "none"}, "run_times": {"this_property": ["Our DFT code, r²SCAN single point with Bader charges (8 atoms, 810 k-points): 23 s on 4 vCPUs (AMD EPYC)."]}}